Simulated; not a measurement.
{"series": "Adsorption of OHx on TiN(111), with a full layer of NH in the places of the next N", "what_changes": "the number of H", "about": "These values are gathered from the members' own records, and the series may have further members that aren't given here. A pair of members is compared in the methods that have both. The methods disagree on it if two put it in opposite orders, each by more than any stated margin, and it's otherwise too close to tell if one is within that margin. Signs are counted likewise. A percentage is null where the mean size is within the margin. Agreement between methods doesn't show that they're right.", "quantities": [{"quantity": "adsorption energy, in eV", "methods_and_checks": ["Plane-wave PAW DFT, with one adsorbate in a periodic slab's cell. A learned potential proposed the poses, r²SCAN+rVV10 relaxed the best, and the other functionals took its lowest structure, which they relaxed again on metals and left as it was elsewhere, so another form may be lower in them. Each value is for the lowest structure found in which the adsorbate stays whole, counted from the clean slab and the free adsorbate, and is negative for binding. A member that reacted in every start, or in effect in its lowest structure, is missing. Reactions weren't searched for and no barrier was calculated, so a member with no remark on a lower product may be only metastable too. Members can also differ in their cell, as each one's coverage shows, and unlike surfaces in their slab's thickness and in how fully they're ended."], "members": [{"member": "O", "note": "1.1 per nm²; O bonded to the surface's Ti at 1.64 Å, with 3 Ti–N bonds of the slab opened; its class is unchecked against measurements", "r²SCAN+rVV10": -5.1, "rev-vdW-DF2": -5.11, "vdW-DF2": -5.72, "RPBE": -5.08}, {"member": "OH", "note": "1.1 per nm²; O bonded to the surface's Ti at 1.82 Å, with 3 Ti–N bonds of the slab opened; its class is unchecked against measurements", "r²SCAN+rVV10": -2.94, "rev-vdW-DF2": -2.91, "vdW-DF2": -3.42, "RPBE": -2.85}, {"member": "H2O", "note": "1.1 per nm²; hydrogen-bonded; its class is unchecked against measurements", "r²SCAN+rVV10": -0.33, "rev-vdW-DF2": -0.26, "vdW-DF2": -0.24}], "agreement": {"margin": 0.05, "all methods": {"on_each_member's_sign": {"agree": 3, "disagree": 0}, "on_each_pair's_order": {"agree": 3, "disagree": 0}}, "rev-vdW-DF2 against r²SCAN+rVV10": {"on_each_member's_sign": {"agree": 3, "disagree": 0}, "on_each_pair's_order": {"agree": 3, "disagree": 0}, "mean_difference": 0.03, "mean_absolute_difference_as_percent_of_the_mean_size": 1.3, "mean_absolute_difference_in_changes_between_members_as_percent_of_their_mean_size": 1.7}, "vdW-DF2 against r²SCAN+rVV10": {"on_each_member's_sign": {"agree": 3, "disagree": 0}, "on_each_pair's_order": {"agree": 3, "disagree": 0}, "mean_difference": -0.337, "mean_absolute_difference_as_percent_of_the_mean_size": 14.2, "mean_absolute_difference_in_changes_between_members_as_percent_of_their_mean_size": 14.9}, "RPBE against r²SCAN+rVV10": {"on_each_member's_sign": {"agree": 2, "disagree": 0}, "on_each_pair's_order": {"agree": 1, "disagree": 0}, "mean_difference": 0.055, "mean_absolute_difference_as_percent_of_the_mean_size": 1.4, "mean_absolute_difference_in_changes_between_members_as_percent_of_their_mean_size": 3.2}}}]}